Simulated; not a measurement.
{"material": "Cmc2₁ Si₂N₂O(110) on R-3c AlF₃(01-12)", "family": "junctions of semiconductors and insulators", "design": {"substrate": "AlF3", "film": "Si2N2O", "fit": 1}, "method": "One abrupt interface between two stoichiometric slabs in vacuum, at 0 K, with the film strained to the substrate. Each crystal was relaxed beforehand in r²SCAN+rVV10 in VASP. The learned potential PET-MAD ranked its faces and endings, and with D3 chose the arrangement, and but for a ferromagnet set the film's thinning and inner displacements and each slab's far face, which DFT holds as they are. r²SCAN+rVV10 in our DFT code (PAW, 480 eV, dipole correction) relaxed up to 6 Å on each side of the interface, and the same atoms of each slab alone, for up to three pairs of endings. The values are those of the pair with the highest work of separation less what its two cuts cost in the potential. Band edges are those of the unstrained bulk crystals in HSE06, plus any spin–orbit shift from r²SCAN in VASP, lined up by the atoms' potentials in each slab's middle, and followed to the interface along any field there.", "check_against_measurements": {"summary": "The valence offsets were compared with published measurements on 103 pairs, whatever face was measured, and the conduction offsets on 40, many of them derived from measured gaps. They were 0.91 and 0.93 eV off (root mean square). Half of the valence offsets were within 0.38 eV, but 19 missed by over 1 eV, and the worst by 3.9 eV. Sorted afterwards, those with a face that is said to be made neutral by a partly filled plane, or with a warning of a field, did no better than predicting no change, and those with a gap of over 6 eV were about 1.2 eV off. The work and the dipole are unchecked. About a fifth of the library was added after this comparison: most of its magnets, ordered alloys and semimetals, every crystal of over 24 atoms, and those with Pr, Nd or a noble gas.", "properties": {"valence offset": {"bar": "missed, with a mean error in a change of 0.92 eV, against a bar of 0.35 and 1.76 for predicting no change", "least_change_taken_as_resolved": "0.95 eV"}, "conduction offset": {"bar": "missed, with a mean error in a change of 0.70 eV, against a bar of 0.35 and 1.42 for predicting no change", "least_change_taken_as_resolved": "0.95 eV"}}}, "known_limit": "An outer plane is only partly filled on AlF₃(01-12) (which keeps F of a plane of F₂). Such a face's bare levels may be far from a real surface's, and so may the line-up where the crystals hardly bond. The comparison with measurements didn't count these among its partly filled polar planes. Our DFT code often warns that a k-mesh, which is shifted off Γ, lacks the crystal's symmetry. For 107 bulk crystals with that warning, the HSE06 gaps were within 0.1 eV of VASP's. Its effect on the slabs is untested.", "warnings": ["Nothing tests whether the two crystals would react, or whether this interface could be grown. Other faces, endings or oxygen contents can give very different values."], "substrate": {"formula": "AlF3", "space_group": "R-3c", "lattice_lengths_A": [4.795, 4.795, 12.48], "face": "(01-12)", "cells_in_the_ending": 1, "outer_planes_before_relaxing": "F, F₂ at 1.4 Å, Al₂ at 1.7 Å, F₂ at 2.1 Å", "hse06_gap_eV": 10.75, "spin_orbit_coupling_included": false, "bare_ionisation_energy_eV": 13.55, "bare_electron_affinity_eV": 2.8}, "film": {"formula": "Si2N2O", "space_group": "Cmc2_1", "lattice_lengths_A": [8.874, 5.489, 4.849], "face": "(110)", "cells_in_the_ending": 1, "outer_planes_before_relaxing": "SiN, O at 0.6 Å, N at 1.2 Å, Si₂ at 1.6 Å", "hse06_gap_eV": 6.65, "spin_orbit_coupling_included": false, "bare_ionisation_energy_eV": 7.64, "bare_electron_affinity_eV": 0.98}, "fit": "1 cell of Si₂N₂O(110) on 1 of AlF₃(01-12), with [001] along [2-1-10], in 24.0 Å² and 88 atoms; the film is strained by −1.1% and −4.2% in the plane and +1.5% along its normal", "values": {"valence_offset_eV": 7.98, "conduction_offset_eV": 3.88, "work_of_separation_J_per_m2": 0.96, "shortest_distance_across_A": 1.77, "interface_dipole_eV": 2.06, "alignment": "staggered (type II), with the lower conduction edge in AlF₃ and the higher valence edge in Si₂N₂O"}, "standard_errors": {}, "definitions": {"valence_offset_eV": "The film's valence edge less the substrate's.", "conduction_offset_eV": "The film's conduction edge less the substrate's.", "work_of_separation_J_per_m2": "The energy to part the interface into two relaxed slabs, with the film still strained.", "shortest_distance_across_A": "The shortest distance between an atom of the substrate and one of the film.", "interface_dipole_eV": "How far joining raises the film's levels against the substrate's, from where a common vacuum level puts them."}, "search": ["the learned potential PET-MAD, with D3's dispersion, relaxed 32 placings, and has a work of separation of 1.24 J/m² for this one", "AlF₃ ends, before relaxing and in one cell of its face, in F, F₂ at 1.4 Å, Al₂ at 1.7 Å, F₂ at 2.1 Å", "Si₂N₂O ends, before relaxing and in one cell of its face, in SiN, O at 0.6 Å, N at 1.2 Å, Si₂ at 1.6 Å"], "other_endings": [], "bonding": "shortest distance across 1.77 Å (Si–F, the film's atom first); contacts within 1.17 times their covalent radii and 0.7 Å of both atoms' shortest: Si–F 4.2 per nm² at 1.77 Å", "structure": {"cell_A": [[4.795, 0.0, 0.0], [0.0, 4.997, 0.0], [0.0, 0.0, 53.76]], "symbols": "F F F Al Al F F F F F F Al Al F F F F F F Al Al F F F F F F Al Al F F F F F F Al Al F F F F F F Al Al F F F N Si O N Si Si N O Si N N Si O N Si Si N O Si N N Si O N Si Si N O Si N N Si O N Si Si N O Si N", "substrate_atoms": 48, "positions_from_the_learned_potential_A": [[4.31, 1.12, 7.09], [1.52, 2.05, 8.47], [1.11, 4.5, 8.42], [0.03, 0.99, 8.67], [2.39, 3.46, 9.02], [3.43, 4.88, 9.13], [3.85, 2.48, 9.18], [1.85, 3.39, 10.66], [0.47, 0.88, 10.53], [3.83, 4.3, 11.96], [3.35, 1.81, 11.97], [2.4, 3.29, 12.36], [0.01, 0.79, 12.29], [0.96, 2.27, 12.68], [1.44, 4.77, 12.68], [4.31, 0.69, 14.06], [2.88, 3.19, 14.06], [1.44, 1.61, 15.44], [0.96, 4.11, 15.44], [4.8, 0.59, 15.79], [2.4, 3.09, 15.79], [3.35, 4.57, 16.14], [3.84, 2.07, 16.14], [1.91, 2.99, 17.52], [0.48, 0.49, 17.52], [3.84, 3.91, 18.9], [3.35, 1.41, 18.9], [2.4, 2.89, 19.25], [4.8, 0.4, 19.25], [0.96, 1.88, 19.6], [1.44, 4.38, 19.6], [4.31, 0.3, 20.98], [2.88, 2.8, 20.98], [1.47, 1.2, 22.37], [0.96, 3.69, 22.39], [0.01, 0.19, 22.66], [2.42, 2.69, 22.7], [3.37, 4.17, 23.09], [3.86, 1.67, 23.09], [1.97, 2.58, 24.51], [0.52, 0.11, 24.4], [3.83, 3.57, 25.96], [3.38, 1.0, 26.03], [2.36, 2.52, 26.27], [0.06, 0.02, 26.06], [0.95, 1.44, 26.57], [1.39, 4.0, 26.58], [2.82, 2.49, 27.96], [2.77, 3.64, 46.67], [1.25, 3.97, 46.3], [0.63, 0.44, 46.21], [0.32, 2.89, 45.45], [3.42, 3.06, 45.25], [1.05, 1.43, 44.96], [2.73, 1.56, 44.71], [3.17, 4.02, 43.93], [3.45, 0.56, 43.52], [0.33, 0.91, 43.49], [2.73, 0.83, 41.98], [1.05, 1.16, 41.94], [0.74, 2.66, 41.44], [0.32, 0.14, 40.78], [3.44, 0.33, 40.5], [1.05, 3.69, 40.24], [2.72, 3.88, 39.96], [3.13, 1.36, 39.3], [3.45, 2.86, 38.79], [0.33, 3.19, 38.76], [2.73, 3.06, 37.24], [1.05, 3.39, 37.21], [0.74, 4.89, 36.7], [0.32, 2.37, 36.04], [3.44, 2.56, 35.76], [1.05, 0.93, 35.5], [2.72, 1.12, 35.22], [3.13, 3.59, 34.56], [3.45, 0.1, 34.04], [0.33, 0.44, 34.03], [2.72, 0.34, 32.51], [1.04, 0.69, 32.47], [0.76, 2.21, 32.04], [0.31, 4.67, 31.31], [3.44, 4.81, 31.03], [1.0, 3.19, 30.73], [2.69, 3.37, 30.54], [3.08, 0.82, 29.79], [3.55, 2.34, 29.51], [0.31, 2.71, 29.3]], "relaxed_positions_A": [[4.31, 1.12, 7.09], [1.52, 2.05, 8.47], [1.11, 4.5, 8.42], [0.03, 0.99, 8.67], [2.39, 3.46, 9.02], [3.43, 4.88, 9.13], [3.85, 2.48, 9.18], [1.85, 3.39, 10.66], [0.47, 0.88, 10.53], [3.83, 4.3, 11.96], [3.35, 1.81, 11.97], [2.4, 3.29, 12.36], [0.01, 0.79, 12.29], [0.96, 2.27, 12.68], [1.44, 4.77, 12.68], [4.31, 0.69, 14.06], [2.88, 3.19, 14.06], [1.44, 1.61, 15.44], [0.96, 4.11, 15.44], [4.8, 0.59, 15.79], [2.4, 3.09, 15.79], [3.35, 4.57, 16.14], [3.84, 2.07, 16.14], [1.91, 2.99, 17.52], [0.48, 0.49, 17.52], [3.84, 3.91, 18.9], [3.35, 1.41, 18.9], [2.4, 2.89, 19.25], [4.8, 0.4, 19.25], [0.96, 1.88, 19.6], [1.44, 4.38, 19.6], [4.31, 0.3, 20.98], [2.88, 2.8, 20.98], [1.45, 1.2, 22.35], [0.96, 3.69, 22.37], [0.0, 0.19, 22.69], [2.4, 2.68, 22.73], [3.35, 4.18, 23.06], [3.85, 1.68, 23.05], [1.96, 2.56, 24.48], [0.49, 0.1, 24.4], [3.81, 3.57, 25.88], [3.37, 1.0, 25.97], [2.36, 2.5, 26.28], [0.03, -0.0, 26.1], [0.94, 1.43, 26.54], [1.38, 3.99, 26.51], [2.86, 2.52, 27.91], [2.8, 3.72, 46.63], [1.28, 4.05, 46.26], [0.66, 0.52, 46.17], [0.36, 2.97, 45.41], [3.46, 3.14, 45.21], [1.08, 1.51, 44.92], [2.76, 1.64, 44.67], [3.21, 4.1, 43.89], [3.48, 0.64, 43.48], [0.37, 0.99, 43.45], [2.76, 0.91, 41.94], [1.09, 1.24, 41.91], [0.77, 2.74, 41.4], [0.35, 0.22, 40.74], [3.48, 0.41, 40.46], [1.08, 3.77, 40.2], [2.75, 3.96, 39.92], [3.17, 1.44, 39.26], [3.48, 2.94, 38.75], [0.36, 3.27, 38.72], [2.76, 3.14, 37.21], [1.08, 3.47, 37.17], [0.77, 4.97, 36.66], [0.35, 2.45, 36.0], [3.48, 2.64, 35.72], [1.08, 1.01, 35.46], [2.75, 1.2, 35.18], [3.17, 3.67, 34.52], [3.48, 0.18, 34.02], [0.37, 0.51, 33.98], [2.77, 0.42, 32.47], [1.08, 0.76, 32.43], [0.78, 2.27, 31.95], [0.36, 4.74, 31.25], [3.48, 4.88, 31.0], [1.05, 3.26, 30.68], [2.75, 3.43, 30.49], [3.14, 0.87, 29.74], [3.62, 2.39, 29.51], [0.37, 2.79, 29.21]], "largest_force_eV_per_A": 0.069}, "run_times": ["structure search with the learned potential PET-MAD and D3 (88 atoms): 300 s on 16 vCPUs (AMD EPYC).", "r²SCAN+rVV10 potentials and edges of a bulk crystal in our DFT code, 2 runs (8 to 10 atoms): 9 to 12 s each on 16 vCPUs (AMD EPYC).", "HSE06 band edges of a bulk crystal in our DFT code, 2 runs (8 to 10 atoms): 7 to 10 s each on 16 vCPUs (AMD EPYC, Intel Xeon).", "r²SCAN+rVV10 relaxation of a slab in our DFT code, 3 runs (40 to 88 atoms): 23 to 318 s each on 16 vCPUs (AMD EPYC).", "r²SCAN+rVV10 single point of a slab in our DFT code, 3 runs (40 to 88 atoms): 12 to 107 s each on 16 vCPUs (AMD EPYC)."]}